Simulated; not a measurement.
{"material": "P6₃/mmc VP(10-10) on P-3m1 CaMg₂Sb₂(10-11)", "family": "metals on semiconductors and insulators", "design": {"substrate": "CaMg2Sb2", "film": "VP", "fit": 1}, "method": "One abrupt interface between two stoichiometric slabs in vacuum, at 0 K, with the film strained to the substrate. Indices are on the axes of each space group's standard setting. Each crystal was relaxed beforehand in r²SCAN+rVV10 in VASP. The learned potential PET-MAD ranked its faces and endings, and with D3 chose the arrangement, and but for magnetic metals and some other magnets set the film's thinning and inner displacements and each slab's far face, which DFT holds as they are. r²SCAN+rVV10 in our DFT code (PAW, 480 eV, dipole correction) relaxed up to 6 Å on each side of the interface, and the same atoms of each slab alone, for up to three pairs of endings. The values are those of the pair with the highest work of separation less the cost of its two cuts, which is the potential's less what the bare slabs gain in DFT. Band edges are those of the unstrained bulk crystals in HSE06, plus any spin–orbit shift from r²SCAN in VASP, lined up by the atoms' potentials in each slab's middle, and followed to the interface along any field there.", "check_against_measurements": {"summary": "The barriers were compared with published measurements on 249 pairs, whatever face was measured and with a pair's two barriers related by its measured gap, and were 0.45 eV off for electrons and 0.53 for holes (root mean square), with the largest misses on wide gaps. Their differences between two substrates under one metal beat predicting none, though for electrons only narrowly without the gaps of over 5 eV, but those between two metals on one substrate didn't: they were 0.44 eV off against 0.38, though 70% of those measured at 0.2 eV or more had the right sign. The works were compared with those of 62 pairs, mostly from liquid drops on ceramics or glass and then raised by 28% (the median by which the solid metals' calculated surface energies exceed their liquids' measured surface tensions), and were 0.76 J/m² too high on average, most of all on nitrides, SiC and diamond, and their differences were worse than predicting none (1.04 against 0.54 J/m²). The dipole is unchecked. Where two metals' barriers were calculated to differ by 0.65 eV or more, the measured difference was typically a third of that, so a ranking of metals is the calculation's, and may not hold in real contacts. The 25 electron barriers that were calculated at 0.6 eV or less, with 1.5 eV or more for holes, were 0.5 eV too low on average. About a fifth of the library was added after this comparison: most of its magnets, ordered alloys and semimetals, every crystal of over 24 atoms, and those with Pr, Nd or a noble gas. Eleven electron barriers with those metals, seven of them Cr's, were then 0.77 eV off, or 0.43 without Cr on BN, which was 2.2 eV too low. Three more were stopped unfinished.", "properties": {"electron barrier": {"bar": "missed, with an error in a change of substrate of 0.63 eV, against a bar of 0.40 and 1.31 for predicting no change", "least_change_taken_as_resolved": "0.65 eV"}, "hole barrier": {"bar": "missed, with an error in a change of substrate of 0.80 eV, against a bar of 0.40 and 1.71 for predicting no change", "least_change_taken_as_resolved": "0.8 eV"}}, "failed": {"a barrier's change between two metals on one substrate": "an error of 0.44 eV, against a bar of 0.40 and 0.38 for predicting no change", "work of separation": "an error in a change of 1.04 J/m², against a bar of 0.45 and 0.54 for predicting no change"}}, "known_limit": "Against measurements of liquid metals on crystals with a gap, this method's works of separation did worse than predicting no change. They are those of ideal, clean faces, and can be many times the measured ones, above all on diamond, SiC and nitrides.", "warnings": ["Nothing tests how far the two crystals would react in time, or whether this interface could be grown. Other faces, endings or oxygen contents can give very different values."], "substrate": {"formula": "CaMg2Sb2", "space_group": "P-3m1", "lattice_lengths_A": [4.652, 4.652, 7.538], "face": "(10-11)", "cells_in_the_ending": 1, "outer_planes_before_relaxing": "Mg, Sb at 0.7 Å, Ca at 1.1 Å, Sb at 1.4 Å", "on_the_relaxed_bare_face": "each element's outermost atom lies at a depth of 0.0 Å for Mg, 0.3 Å for Sb and 0.8 Å for Ca", "hse06_gap_eV": 1.17, "r2scan_rvv10_gap_without_spin_orbit_coupling_eV": 1.15, "spin_orbit_coupling_included": true, "bare_ionisation_energy_eV": 3.86, "bare_electron_affinity_eV": 2.68}, "film": {"formula": "VP", "space_group": "P6_3/mmc", "lattice_lengths_A": [3.137, 3.137, 6.195], "face": "(10-10)", "cells_in_the_ending": 1, "outer_planes_before_relaxing": "P, V₂ at 0.9 Å, P at 1.8 Å, P at 2.7 Å", "on_the_relaxed_bare_face": "each element's outermost atom lies at a depth of 0.0 Å for P and 1.0 Å for V", "note": "The lattice lengths are the unstrained crystal's, and the bare levels the strained film's.", "bare_work_function_eV": 4.9}, "fit": "6 cells of VP(10-10) on 3 of CaMg₂Sb₂(10-11), with [2-42-3] along [2-1-1-3], in 119.3 Å² and 225 atoms; the film is strained by +3.5% and −1.2% in the plane and −0.2% along its normal", "values": {"electron_barrier_eV": 0.72, "hole_barrier_eV": 0.46, "work_of_separation_J_per_m2": 0.71, "shortest_distance_across_A": 2.56, "interface_dipole_eV": 1.5}, "standard_errors": {}, "definitions": {"electron_barrier_eV": "The substrate's conduction edge less the Fermi level.", "hole_barrier_eV": "The Fermi level less the substrate's valence edge.", "work_of_separation_J_per_m2": "The energy to part the interface into two relaxed slabs, with the film still strained.", "shortest_distance_across_A": "The shortest distance between an atom of the substrate and one of the film.", "interface_dipole_eV": "How far joining raises the film's levels against the substrate's, from where a common vacuum level puts them."}, "search": ["the learned potential PET-MAD, with D3's dispersion, relaxed 32 placings, and has a work of separation of 0.91 J/m² for this one", "CaMg₂Sb₂ ends, before relaxing and in one cell of its face, in Mg, Sb at 0.7 Å, Ca at 1.1 Å, Sb at 1.4 Å", "VP ends, before relaxing and in one cell of its face, in P, V₂ at 0.9 Å, P at 1.8 Å, P at 2.7 Å"], "other_endings": [], "bonding": "shortest distance across 2.56 Å (P–Mg, the film's atom first); contacts within 1.17 times their covalent radii and 0.7 Å of both atoms' shortest: P–Mg 3.4 per nm² at 2.56–2.76 Å, P–Sb 1.7 per nm² at 2.64–2.74 Å, P–Ca 1.7 per nm² at 2.77–3.05 Å, V–Mg 3.4 per nm² at 2.84–3.02 Å, V–Sb 2.5 per nm² at 3.16–3.31 Å, V–Ca 1.7 per nm² at 3.34–3.62 Å", "structure": {"cell_A": [[2.326, 8.547, 0.0], [-13.955, 0.0, 0.0], [0.0, 0.0, 50.4]], "symbols": "Mg Sb Ca Sb Mg Mg Sb Ca Sb Mg Mg Sb Ca Sb Mg Mg Sb Ca Sb Mg Mg Sb Ca Sb Mg Mg Sb Ca Sb Mg Mg Sb Ca Sb Mg Mg Sb Ca Sb Mg Mg Sb Ca Sb Mg Mg Sb Ca Sb Mg Mg Sb Ca Sb Mg Mg Sb Ca Sb Mg Mg Sb Ca Sb Mg Mg Sb Ca Sb Mg Mg Sb Ca Sb Mg Mg Sb Ca Sb Mg Mg Sb Ca Sb Mg Mg Sb Ca Sb Mg Mg Sb Ca Sb Mg Mg Sb Ca Sb Mg Mg Sb Ca Sb Mg P V V P P V V P P V V P P V V P P V V P P V V P P V V P P V V P P V V P P V V P P V V P P V V P P V V P P V V P P V V P P V V P P V V P P V V P P V V P P V V P P V V P P V V P P V V P P V V P P V V P P V V P P V V P P V V P P V V P P V V P", "substrate_atoms": 105, "positions_from_the_learned_potential_A": [[-9.3, 2.03, 6.63], [-6.98, 3.49, 6.99], [-9.3, 5.76, 7.47], [-6.98, 7.97, 7.56], [-6.98, 0.82, 8.44], [-6.98, 3.86, 9.83], [-9.3, 5.33, 10.61], [-6.98, 7.62, 10.87], [-6.98, 1.32, 11.22], [-9.3, 2.77, 11.97], [-9.3, 5.78, 13.4], [-6.98, 7.23, 14.15], [-6.98, 0.95, 14.46], [-9.3, 3.22, 14.77], [-6.98, 4.67, 15.52], [-6.98, 7.68, 16.96], [-6.98, 0.58, 17.7], [-9.3, 2.85, 18.01], [-6.98, 5.12, 18.33], [-9.3, 6.57, 19.07], [-6.98, 1.03, 20.51], [-9.3, 2.48, 21.26], [-6.98, 4.75, 21.57], [-9.3, 7.02, 21.88], [-6.98, 8.47, 22.63], [-9.3, 2.93, 24.06], [-6.98, 4.37, 24.81], [-9.3, 6.63, 25.1], [-9.28, 0.39, 25.42], [-6.96, 1.85, 26.26], [-7.01, 4.95, 27.57], [-9.32, 6.37, 28.26], [-9.37, 0.05, 28.54], [-7.01, 2.29, 29.17], [-9.27, 3.93, 29.55], [-4.65, 2.03, 6.63], [-2.33, 3.49, 6.99], [-4.65, 5.76, 7.47], [-2.33, 7.97, 7.56], [-2.33, 0.82, 8.44], [-2.32, 3.86, 9.83], [-4.65, 5.33, 10.61], [-2.33, 7.62, 10.87], [-2.33, 1.32, 11.22], [-4.65, 2.77, 11.97], [-4.65, 5.78, 13.4], [-2.33, 7.23, 14.15], [-2.33, 0.95, 14.46], [-4.65, 3.22, 14.77], [-2.33, 4.67, 15.52], [-2.33, 7.68, 16.96], [-2.33, 0.58, 17.7], [-4.65, 2.85, 18.01], [-2.33, 5.12, 18.33], [-4.65, 6.57, 19.07], [-2.33, 1.03, 20.51], [-4.65, 2.48, 21.26], [-2.33, 4.75, 21.57], [-4.65, 7.02, 21.88], [-2.33, 8.47, 22.63], [-4.65, 2.93, 24.06], [-2.33, 4.37, 24.74], [-4.66, 6.64, 25.08], [-4.68, 0.37, 25.47], [-2.33, 1.79, 26.06], [-2.32, 4.98, 27.48], [-4.65, 6.38, 28.29], [-4.6, 0.01, 28.81], [-2.16, 2.35, 28.87], [-4.6, 3.73, 29.24], [-0.0, 2.03, 6.63], [-11.63, 3.49, 6.99], [-0.0, 5.76, 7.47], [-11.63, 7.97, 7.56], [-11.63, 0.82, 8.44], [-11.63, 3.86, 9.83], [-0.0, 5.33, 10.61], [-11.63, 7.62, 10.87], [-11.63, 1.32, 11.22], [0.0, 2.77, 11.97], [-0.0, 5.78, 13.4], [-11.63, 7.23, 14.15], [-11.63, 0.95, 14.46], [-0.0, 3.22, 14.77], [-11.63, 4.67, 15.52], [-11.63, 7.68, 16.96], [-11.63, 0.58, 17.7], [-0.0, 2.85, 18.01], [-11.63, 5.12, 18.33], [0.0, 6.57, 19.07], [-11.63, 1.03, 20.51], [0.0, 2.48, 21.26], [-11.63, 4.75, 21.57], [-0.0, 7.02, 21.88], [-11.63, 8.47, 22.63], [-0.0, 2.93, 24.06], [-11.64, 4.38, 24.8], [-0.0, 6.65, 25.08], [0.01, 0.36, 25.45], [-11.63, 1.82, 26.08], [-11.68, 4.95, 27.6], [-0.06, 6.37, 28.25], [2.28, 8.45, 28.81], [-11.82, 2.33, 28.95], [-0.1, 4.05, 29.87], [-13.21, 0.89, 43.77], [-11.38, 7.35, 42.73], [-11.17, 0.13, 42.73], [-10.5, 2.31, 42.07], [-10.11, 8.01, 40.95], [-0.64, 0.16, 40.14], [-11.84, 1.61, 40.14], [-11.28, 3.73, 39.26], [-13.22, 0.88, 38.33], [-11.47, 7.3, 37.44], [-11.08, 0.17, 37.44], [-10.5, 2.31, 36.56], [-10.11, 8.01, 35.63], [-0.59, 0.19, 34.76], [-11.86, 1.58, 34.74], [-11.3, 3.73, 33.96], [-13.21, 0.89, 32.83], [-11.56, 7.26, 32.2], [-10.98, 0.21, 32.19], [-10.47, 2.36, 31.23], [-6.24, 0.89, 43.77], [-4.4, 7.35, 42.73], [-4.19, 0.13, 42.73], [-3.52, 2.31, 42.07], [-3.13, 8.01, 40.95], [-7.61, 0.16, 40.14], [-4.86, 1.61, 40.14], [-4.3, 3.73, 39.26], [-6.24, 0.88, 38.33], [-4.49, 7.3, 37.44], [-4.11, 0.17, 37.44], [-3.52, 2.31, 36.56], [-3.13, 8.0, 35.63], [-7.56, 0.18, 34.74], [-4.89, 1.58, 34.75], [-4.34, 3.72, 33.89], [-6.21, 0.9, 32.84], [-4.55, 7.29, 32.23], [-4.0, 0.13, 32.23], [-3.58, 2.2, 31.22], [-0.81, 3.74, 43.77], [-1.3, 1.65, 42.73], [-12.72, 2.98, 42.73], [-12.05, 5.16, 42.07], [-0.03, 2.31, 40.95], [-2.19, 3.01, 40.14], [0.57, 4.46, 40.14], [1.13, 6.58, 39.26], [-0.81, 3.73, 38.33], [-1.39, 1.6, 37.44], [-12.63, 3.02, 37.44], [-12.05, 5.16, 36.56], [-0.04, 2.31, 35.62], [-2.17, 3.04, 34.73], [0.51, 4.44, 34.74], [1.13, 6.59, 33.96], [-0.81, 3.75, 32.81], [-1.45, 1.58, 32.1], [-12.54, 3.05, 32.14], [-11.99, 5.21, 31.18], [-7.79, 3.74, 43.77], [-8.28, 1.65, 42.73], [-5.74, 2.98, 42.73], [-5.07, 5.16, 42.07], [-7.01, 2.31, 40.95], [-9.16, 3.01, 40.14], [-6.41, 4.46, 40.14], [-5.85, 6.58, 39.26], [-7.79, 3.73, 38.33], [-8.37, 1.6, 37.44], [-5.66, 3.02, 37.44], [-5.07, 5.16, 36.56], [-7.01, 2.31, 35.63], [-9.13, 3.04, 34.75], [-6.45, 4.44, 34.75], [-5.85, 6.58, 33.96], [-7.81, 3.74, 32.85], [-8.37, 1.53, 32.03], [-5.65, 3.1, 32.0], [-5.09, 5.25, 31.23], [-2.36, 6.59, 43.77], [-2.85, 4.5, 42.73], [-0.32, 5.82, 42.73], [0.35, 8.01, 42.07], [-1.58, 5.16, 40.95], [-3.74, 5.86, 40.14], [-0.98, 7.31, 40.14], [-2.75, 0.89, 39.26], [-2.36, 6.58, 38.33], [-2.94, 4.45, 37.44], [-0.23, 5.87, 37.44], [0.35, 8.01, 36.56], [-1.59, 5.15, 35.63], [-3.71, 5.86, 34.76], [-1.02, 7.28, 34.75], [-2.71, 0.89, 33.92], [-2.37, 6.54, 32.85], [-3.04, 4.38, 32.16], [-0.16, 5.94, 32.19], [0.34, 8.01, 31.15], [-9.34, 6.59, 43.77], [-9.83, 4.5, 42.73], [-7.29, 5.82, 42.73], [-6.62, 8.01, 42.07], [-8.56, 5.16, 40.95], [-10.72, 5.86, 40.14], [-7.96, 7.31, 40.14], [-9.72, 0.89, 39.26], [-9.34, 6.58, 38.33], [-9.92, 4.45, 37.44], [-7.21, 5.87, 37.44], [-6.62, 8.01, 36.56], [-8.56, 5.17, 35.63], [-10.68, 5.89, 34.77], [-7.99, 7.31, 34.76], [-9.68, 0.91, 33.89], [-9.35, 6.63, 32.86], [-10.02, 4.48, 32.28], [-7.15, 5.91, 32.22], [-6.63, 7.95, 31.2]], "relaxed_positions_A": [[-9.3, 2.03, 6.63], [-6.98, 3.49, 6.99], [-9.3, 5.76, 7.47], [-6.98, 7.97, 7.56], [-6.98, 0.82, 8.44], [-6.98, 3.86, 9.83], [-9.3, 5.33, 10.61], [-6.98, 7.62, 10.87], [-6.98, 1.32, 11.22], [-9.3, 2.77, 11.97], [-9.3, 5.78, 13.4], [-6.98, 7.23, 14.15], [-6.98, 0.95, 14.46], [-9.3, 3.22, 14.77], [-6.98, 4.67, 15.52], [-6.98, 7.68, 16.96], [-6.98, 0.58, 17.7], [-9.3, 2.85, 18.01], [-6.98, 5.12, 18.33], [-9.3, 6.57, 19.07], [-6.98, 1.03, 20.51], [-9.3, 2.48, 21.26], [-6.98, 4.75, 21.57], [-9.3, 7.02, 21.88], [-6.98, 8.47, 22.63], [-9.3, 2.93, 24.06], [-6.97, 4.36, 24.84], [-9.3, 6.62, 25.13], [-9.28, 0.39, 25.42], [-6.95, 1.83, 26.28], [-7.0, 4.99, 27.59], [-9.33, 6.38, 28.33], [-9.36, 0.04, 28.55], [-6.98, 2.25, 29.2], [-9.19, 3.93, 29.62], [-4.65, 2.03, 6.63], [-2.33, 3.49, 6.99], [-4.65, 5.76, 7.47], [-2.33, 7.97, 7.56], [-2.33, 0.82, 8.44], [-2.32, 3.86, 9.83], [-4.65, 5.33, 10.61], [-2.33, 7.62, 10.87], [-2.33, 1.32, 11.22], [-4.65, 2.77, 11.97], [-4.65, 5.78, 13.4], [-2.33, 7.23, 14.15], [-2.33, 0.95, 14.46], [-4.65, 3.22, 14.77], [-2.33, 4.67, 15.52], [-2.33, 7.68, 16.96], [-2.33, 0.58, 17.7], [-4.65, 2.85, 18.01], [-2.33, 5.12, 18.33], [-4.65, 6.57, 19.07], [-2.33, 1.03, 20.51], [-4.65, 2.48, 21.26], [-2.33, 4.75, 21.57], [-4.65, 7.02, 21.88], [-2.33, 8.47, 22.63], [-4.65, 2.93, 24.06], [-2.34, 4.37, 24.75], [-4.65, 6.65, 25.08], [-4.67, 0.36, 25.47], [-2.34, 1.79, 26.07], [-2.33, 4.99, 27.48], [-4.62, 6.43, 28.31], [-4.5, -0.03, 28.91], [-2.18, 2.38, 28.88], [-4.64, 3.75, 29.23], [-0.0, 2.03, 6.63], [-11.63, 3.49, 6.99], [-0.0, 5.76, 7.47], [-11.63, 7.97, 7.56], [-11.63, 0.82, 8.44], [-11.63, 3.86, 9.83], [-0.0, 5.33, 10.61], [-11.63, 7.62, 10.87], [-11.63, 1.32, 11.22], [0.0, 2.77, 11.97], [0.0, 5.78, 13.4], [-11.63, 7.23, 14.15], [-11.63, 0.95, 14.46], [0.0, 3.22, 14.77], [-11.63, 4.67, 15.52], [-11.63, 7.68, 16.96], [-11.63, 0.58, 17.7], [0.0, 2.85, 18.01], [-11.63, 5.12, 18.33], [0.0, 6.57, 19.07], [-11.63, 1.03, 20.51], [0.0, 2.48, 21.26], [-11.63, 4.75, 21.57], [0.0, 7.02, 21.88], [-11.63, 8.47, 22.63], [0.0, 2.93, 24.06], [-11.63, 4.37, 24.82], [-0.0, 6.64, 25.09], [0.01, 0.36, 25.46], [-11.62, 1.81, 26.12], [-11.65, 4.9, 27.65], [-0.04, 6.31, 28.23], [2.22, 8.44, 28.78], [-11.83, 2.27, 29.03], [-0.11, 4.02, 29.91], [-13.21, 0.9, 43.79], [-11.38, 7.35, 42.75], [-11.17, 0.13, 42.75], [-10.5, 2.32, 42.09], [-10.11, 8.02, 40.97], [-0.64, 0.17, 40.16], [-11.84, 1.62, 40.16], [-11.28, 3.74, 39.27], [-13.21, 0.89, 38.35], [-11.47, 7.3, 37.46], [-11.08, 0.18, 37.46], [-10.5, 2.32, 36.58], [-10.11, 8.02, 35.65], [-0.59, 0.19, 34.78], [-11.86, 1.59, 34.75], [-11.29, 3.75, 33.96], [-13.21, 0.88, 32.86], [-11.54, 7.26, 32.2], [-11.02, 0.2, 32.2], [-10.45, 2.39, 31.28], [-6.24, 0.9, 43.79], [-4.4, 7.35, 42.75], [-4.19, 0.13, 42.75], [-3.52, 2.32, 42.09], [-3.13, 8.02, 40.97], [-7.61, 0.17, 40.16], [-4.86, 1.62, 40.16], [-4.3, 3.74, 39.27], [-6.24, 0.89, 38.35], [-4.49, 7.3, 37.46], [-4.1, 0.18, 37.46], [-3.52, 2.32, 36.58], [-3.13, 8.0, 35.64], [-7.57, 0.19, 34.73], [-4.89, 1.59, 34.77], [-4.33, 3.72, 33.88], [-6.2, 0.89, 32.87], [-4.54, 7.31, 32.17], [-4.0, 0.13, 32.21], [-3.56, 2.2, 31.24], [-0.81, 3.75, 43.79], [-1.3, 1.66, 42.75], [-12.72, 2.98, 42.75], [-12.05, 5.17, 42.09], [-0.03, 2.32, 40.97], [-2.19, 3.02, 40.16], [0.57, 4.47, 40.16], [1.13, 6.59, 39.27], [-0.81, 3.74, 38.35], [-1.39, 1.61, 37.46], [-12.63, 3.03, 37.46], [-12.05, 5.17, 36.58], [-0.04, 2.32, 35.64], [-2.17, 3.04, 34.74], [0.51, 4.45, 34.76], [1.13, 6.6, 33.95], [-0.81, 3.78, 32.82], [-1.41, 1.61, 32.17], [-12.56, 3.02, 32.17], [-12.01, 5.2, 31.19], [-7.79, 3.75, 43.79], [-8.28, 1.66, 42.75], [-5.74, 2.98, 42.75], [-5.07, 5.17, 42.09], [-7.01, 2.32, 40.97], [-9.16, 3.02, 40.16], [-6.41, 4.47, 40.16], [-5.85, 6.59, 39.27], [-7.79, 3.74, 38.35], [-8.37, 1.61, 37.46], [-5.66, 3.03, 37.46], [-5.07, 5.17, 36.58], [-7.0, 2.31, 35.63], [-9.13, 3.04, 34.76], [-6.45, 4.44, 34.76], [-5.86, 6.59, 33.91], [-7.81, 3.74, 32.87], [-8.33, 1.55, 32.05], [-5.67, 3.06, 31.96], [-5.1, 5.21, 31.29], [-2.36, 6.59, 43.79], [-2.85, 4.51, 42.75], [-0.32, 5.83, 42.75], [0.35, 8.02, 42.09], [-1.58, 5.17, 40.97], [-3.74, 5.87, 40.16], [-0.98, 7.32, 40.16], [-2.75, 0.89, 39.27], [-2.36, 6.59, 38.35], [-2.94, 4.45, 37.46], [-0.23, 5.88, 37.46], [0.35, 8.02, 36.58], [-1.59, 5.16, 35.64], [-3.72, 5.86, 34.76], [-1.02, 7.29, 34.77], [-2.73, 0.89, 33.93], [-2.37, 6.57, 32.89], [-3.02, 4.41, 32.19], [-0.2, 5.98, 32.21], [0.36, 8.06, 31.16], [-9.34, 6.59, 43.79], [-9.83, 4.51, 42.75], [-7.29, 5.83, 42.75], [-6.62, 8.02, 42.09], [-8.56, 5.17, 40.97], [-10.72, 5.87, 40.16], [-7.96, 7.32, 40.16], [-9.72, 0.89, 39.27], [-9.34, 6.59, 38.35], [-9.92, 4.45, 37.46], [-7.21, 5.88, 37.46], [-6.62, 8.02, 36.58], [-8.56, 5.17, 35.65], [-10.68, 5.89, 34.8], [-7.99, 7.32, 34.77], [-9.69, 0.91, 33.89], [-9.35, 6.63, 32.92], [-10.03, 4.53, 32.27], [-7.19, 5.91, 32.19], [-6.65, 7.98, 31.23]], "largest_force_eV_per_A": 0.075}, "run_times": ["structure search with the learned potential PET-MAD and D3 (225 atoms): 207 s on 16 vCPUs (Intel Xeon).", "r²SCAN+rVV10 potentials and edges of a bulk crystal in our DFT code (5 atoms): 6 s on 16 vCPUs (Intel Xeon).", "HSE06 band edges of a bulk crystal in our DFT code (5 atoms): 7 s on 16 vCPUs (AMD EPYC).", "r²SCAN+rVV10 relaxation of a slab in our DFT code, 3 runs (105 to 225 atoms): 136 to 1,217 s each on 16 vCPUs (Intel Xeon).", "r²SCAN+rVV10 single point of a slab in our DFT code (225 atoms): 520 s on 60 vCPUs (Intel Xeon).", "r²SCAN+rVV10 single point of a slab in our DFT code, 2 runs (105 to 120 atoms): 129 to 270 s each on 16 vCPUs (Intel Xeon)."]}